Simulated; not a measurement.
{"film": "amorphous Ga–Zn oxide (Ga:Zn = 1:1)", "defect": "an added N₂ molecule", "series": "N₂ molecules in amorphous Ga–Zn oxide (Ga:Zn = 1:1), from site to site", "method": "Plane-wave PAW DFT in our DFT code, at the one k-point (¼, ¼, ¼) and at the film's own fixed lattice. r²SCAN found the structures, with the middle of a smooth cutoff at 330 eV in the searches and then at 540 eV. HSE06, DD-PBE0 and HISS are single points at those structures, at 510 eV. DD-PBE0 has 1/ε∞ = 0.306 of exact exchange, by the film's calculated ε∞, and HISS is a double range-separated hybrid. An even number of electrons was relaxed without spin, and then tested for a lower magnetic state in r²SCAN, but not in the hybrids. \"HSE06, relaxed\" is no single point, but has each structure converged again in HSE06. At each charge DFT relaxed starting structures about the site. Where a first round of those gave a form of the wanted sort, with an even number of electrons, a learned potential proposed more. The lowest form of that sort was taken, which needn't be the lowest in the cell. Where hops were searched, it then settled, step by step, into any lower minimum that it reaches with its charge kept, either over less than 0.2 eV or, if that minimum is no hop away, by a way no higher than its lowest hop. The film wasn't annealed about it. Only whole, neutral N₂ was searched. The first starts lay within about 3.5 Å of the chosen O, and were followed wherever they relaxed to. No dispersion correction was added, which would lower a molecule's energy in the film. Its turning and rattling are treated as harmonic vibrations, which is crude in a wide void. A formation energy counts from the free molecule at rest. The edges are from a 2×2×2 mesh through Γ. Electrons that spread over more than a quarter of the atoms are the band's, and give no value. Atoms' charges and spins, lengths and harmonic wavenumbers are r²SCAN's, the last with all but the defect's own atoms held. A free energy adds the ideal gases, those atoms' modes and an O₂'s spin states, less the chosen O's three modes for each O of the film that those atoms include or replace, and no other change in the film's vibrations or edges. To see whether the glass itself had relaxed, each of r²SCAN's forms was undone and relaxed, which can miss a gain. A form one hop away wasn't, and may include one. It's the end of a hop that was recorded, and others may end lower. In, Ga and Zn count as bonded to O, F or N within 2.65, 2.35 and 2.5 Å, and to Cl within 0.35 more. Two anions are bonded within 2.1 Å, or 2.3 with Cl. A metal's count of O leaves out an added O₂. Its bond to O is broken or made if it passes that length by 0.15 Å on both sides. Coordinates are in Å from the middle of the defect's anions, or from the O that has most of a lone hole, as are a form's distances to the chosen site and to other forms. The film's change leaves out any atom that is added or taken out, with its bonds.", "film's_making": "The film is modelled by 8 cubic, periodic and stoichiometric cells of 162 atoms, with no surface and no hydrogen of their own. A learned potential cooled each from a melt, at 10 K/ps from 1,900 to 700 K, at no pressure. r²SCAN relaxed the cells to zero pressure, though a cube keeps a shear stress of about 1 GPa, and aged them: it put a vacancy (neutral, and +2) or a proton at each O, or a hydride beside each metal atom, relaxed, undid that and relaxed again, and kept any form that was over 0.04 eV lower with no O–O or metal–metal bond. A wider search can still find lower ones. A sputtered or ALD film isn't made so, and its structure may differ.", "known_errors": "At 30 sites of ten such defects in three compositions, r²SCAN's search was repeated with up to twice the starts and other random shakes. Of their 55 forms, 51 kept their energy within 0.05 eV. The other four differed by 0.3 to 0.5 eV (20 to 35% of r²SCAN's mean gap), two each way, so a search can miss a lower form. In cells four times as large, relaxed again in r²SCAN at the lower cutoff and with no new search, 55 formation energies moved by 0.13 eV, and 39 levels by 0.12 (root mean squares; both about 9% of that gap). Those of charged added O, of two holes and of two trapped electrons moved by up to 0.5. At the same structures, 16 r²SCAN levels differed in VASP by 0.04 eV, and 47 formation energies by 0.08 (root mean squares; 3 and 6% of that gap).", "lab_check": "No energy or level of this defect in an amorphous film was compared with a measurement, so those and their trends with composition are unchecked.", "cell": {"atoms": "Ga36 Zn36 O90", "side_Å": 12.65, "film's_density_g/cm³": 5.17}, "site": "cell 8, site 145, an O that was chosen beside its cell's widest void", "cell's_gap_eV": {"r²SCAN": 1.34, "HSE06": 2.56, "DD-PBE0": 3.82, "HISS": 3.46, "HSE06, relaxed": 2.6}, "charges": [{"charge": "0", "starting_structures": "27", "it_is": "an N₂ molecule", "bonds": ["N–N at 1.092 Å"], "its_anions": [{"atom": "N", "its_metals_(and_how_many_O_each_has)": "none", "Bader_charge_e": -0.07}, {"atom": "N", "its_metals_(and_how_many_O_each_has)": "none", "Bader_charge_e": -0.03}], "from_the_chosen_site_Å": 2.28, "film's_change": {"furthest_move": "Zn by 0.74 Å", "move_over_0.5_Å": "1 Zn", "bonds_broken": "1 Zn–O", "bonds_made": "1 Zn–O"}, "its_own_atoms'_wavenumbers_cm⁻¹": [2399, 251, 222, 189, 177, 158], "formation_energy_eV": {"r²SCAN": 1.08, "HSE06": 1.46, "DD-PBE0": 1.39, "HISS": 1.3, "HSE06, relaxed": 1.45}, "to_add_for_a_free_energy_eV": {"against": "1 bar of N₂", "100 °C": 0.61}}], "note_on_the_runs": "A run of rough relaxations has up to four, with the time of all and the steps of the longest.", "run_times": ["rough r²SCAN relaxations of a search, in our DFT code, 9 runs (162 to 164 atoms): 56 to 921 s each on 4 vCPUs (AMD EPYC, Intel Xeon).", "relaxations with a learned potential, and not DFT (164 atoms): 6 s on one shared H100.", "r²SCAN relaxation and single point, in our DFT code, 3 runs (162 to 164 atoms): 194 to 579 s each on 8 vCPUs (AMD EPYC, Intel Xeon).", "single points in HSE06, DD-PBE0, HISS, with the search for lower states, in our DFT code, 2 runs (162 to 164 atoms): 40 s each on one H100.", "HSE06 relaxation and single point, in our DFT code, 2 runs (162 to 164 atoms): 25 s each on one H100.", "r²SCAN force constants by finite differences, in our DFT code, 2 runs (162 to 164 atoms): 233 to 423 s each on 8 vCPUs (AMD EPYC).", "the molecule N₂ in each method, with its modes, in our DFT code (2 atoms): 127 s on 8 vCPUs (AMD EPYC).", "single points in r²SCAN, HSE06, DD-PBE0, HISS, with the search for lower states, in our DFT code (162 atoms): 129 s on one H100.", "single points in HSE06, with the search for lower states, in our DFT code (162 atoms): 43 s on one H100."]}